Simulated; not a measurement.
{"material": "Pna2₁ BiInO₃(010) on Fm-3m HfO₂(110)", "family": "junctions of semiconductors and insulators", "design": {"substrate": "HfO2 Fm-3m", "film": "BiInO3", "fit": 1}, "method": "One abrupt interface between two stoichiometric slabs in vacuum, at 0 K, with the film strained to the substrate. Indices are on the axes of each space group's standard setting. Each crystal was relaxed beforehand in r²SCAN+rVV10 in VASP. The learned potential PET-MAD ranked its faces and endings, and with D3 chose the arrangement, and but for magnetic metals and some other magnets set the film's thinning and inner displacements and each slab's far face, which DFT holds as they are. r²SCAN+rVV10 in our DFT code (PAW, 480 eV, dipole correction) relaxed up to 6 Å on each side of the interface, and the same atoms of each slab alone, for up to three pairs of endings. The values are those of the pair with the highest work of separation less the cost of its two cuts, which is the potential's less what the bare slabs gain in DFT. Band edges are those of the unstrained bulk crystals in HSE06, plus any spin–orbit shift, lined up by the atoms' potentials in each slab's middle, and followed to the interface along any field there. The spin–orbit shifts of BiInO₃ are HSE06's own, on that build. They're how far the whole zone's edges move, against the mean potential, when the coupling is turned on. The spin–orbit shifts of HfO₂ are from r²SCAN in VASP.", "check_against_measurements": {"summary": "The valence offsets were compared with published measurements on 103 pairs, whatever face was measured, and the conduction offsets on 40, many of them derived from measured gaps. They were 0.91 and 0.93 eV off (root mean square). Half of the valence offsets were within 0.38 eV, but 19 missed by over 1 eV, and the worst by 3.9 eV. Sorted afterwards, those with a face that is said to be made neutral by a partly filled plane, or with a warning of a field, did no better than predicting no change, and those with a gap of over 6 eV were about 1.2 eV off. The work and the dipole are unchecked. About a fifth of the library was added after this comparison: most of its magnets, ordered alloys and semimetals, every crystal of over 24 atoms, and those with Pr, Nd or a noble gas.", "properties": {"valence offset": {"bar": "missed, with a mean error in a change of 0.92 eV, against a bar of 0.35 and 1.76 for predicting no change", "least_change_taken_as_resolved": "0.95 eV"}, "conduction offset": {"bar": "missed, with a mean error in a change of 0.70 eV, against a bar of 0.35 and 1.42 for predicting no change", "least_change_taken_as_resolved": "0.95 eV"}}}, "known_limit": "Our DFT code often warns that a k-mesh, which is shifted off Γ, lacks the crystal's symmetry. For 107 bulk crystals with that warning, the HSE06 gaps were within 0.1 eV of VASP's. Its effect on the slabs is untested.", "warnings": ["Nothing tests how far the two crystals would react in time, or whether this interface could be grown. Other faces, endings or oxygen contents can give very different values."], "caution": "Some of these results are doubtful; see the notes after them.", "substrate": {"formula": "HfO2", "space_group": "Fm-3m", "lattice_lengths_A": [5.038, 5.038, 5.038], "face": "(110)", "cells_in_the_ending": 1, "outer_planes_before_relaxing": "HfO₂, HfO₂ at 1.8 Å", "on_the_relaxed_bare_face": "each element's outermost atom lies at a depth of 0.0 Å for O and 0.3 Å for Hf", "hse06_gap_eV": 5.43, "r2scan_rvv10_gap_without_spin_orbit_coupling_eV": 4.29, "spin_orbit_coupling_included": true, "bare_ionisation_energy_eV": 6.61, "bare_electron_affinity_eV": 1.18}, "film": {"formula": "BiInO3", "space_group": "Pna2_1", "lattice_lengths_A": [5.972, 5.618, 8.322], "face": "(010)", "cells_in_the_ending": 1, "outer_planes_before_relaxing": "O₂, O at 0.5 Å, Bi₂In₂ at 1.1 Å, O₂ at 1.9 Å", "on_the_relaxed_bare_face": "each element's outermost atom lies at a depth of 0.0 Å for O, 0.7 Å for Bi and 1.0 Å for In", "note": "The lattice lengths are the unstrained crystal's, and the bare levels the strained film's.", "hse06_gap_eV": 3.68, "r2scan_rvv10_gap_without_spin_orbit_coupling_eV": 3.42, "spin_orbit_coupling_included": true, "bare_ionisation_energy_eV": 6.79, "bare_electron_affinity_eV": 3.11}, "fit": "1 cell of BiInO₃(010) on 3 of HfO₂(110), with [100] along [1-1-2], in 53.8 Å² and 169 atoms; the film is strained by +4.9% and +3.3% in the plane and −3.1% along its normal", "values": {"valence_offset_eV": 0.37, "conduction_offset_eV": -1.39, "work_of_separation_J_per_m2": 2.25, "shortest_distance_across_A": 2.03, "interface_dipole_eV": 0.54, "alignment": "straddling (type I), with the lower conduction edge in BiInO₃ and the higher valence edge in BiInO₃"}, "standard_errors": {}, "definitions": {"valence_offset_eV": "The film's valence edge less the substrate's.", "conduction_offset_eV": "The film's conduction edge less the substrate's.", "work_of_separation_J_per_m2": "The energy to part the interface into two relaxed slabs, with the film still strained.", "shortest_distance_across_A": "The shortest distance between an atom of the substrate and one of the film.", "interface_dipole_eV": "How far joining raises the film's levels against the substrate's, from where a common vacuum level puts them."}, "search": ["the learned potential PET-MAD, with D3's dispersion, relaxed 32 placings, and has a work of separation of 2.22 J/m² for this one", "HfO₂ ends, before relaxing and in one cell of its face, in HfO₂, HfO₂ at 1.8 Å", "BiInO₃ ends, before relaxing and in one cell of its face, in O₂, O at 0.5 Å, Bi₂In₂ at 1.1 Å, O₂ at 1.9 Å"], "other_endings": [], "bonding": "shortest distance across 2.03 Å (O–Hf, the film's atom first); contacts within 1.17 times their covalent radii and 0.7 Å of both atoms' shortest: O–Hf 5.6 per nm² at 2.03–2.11 Å, In–O 3.7 per nm² at 2.06–2.27 Å, Bi–O 1.9 per nm² at 2.45 Å", "structure": {"cell_A": [[3.562, 5.038, 0.0], [-7.125, 5.038, 0.0], [0.0, 0.0, 51.2]], "symbols": "Hf O O Hf O O Hf O O Hf O O Hf O O Hf O O Hf O O Hf O O Hf O O Hf O O Hf O O Hf O O Hf O O Hf O O Hf O O Hf O O Hf O O Hf O O Hf O O Hf O O Hf O O Hf O O Hf O O Hf O O Hf O O Hf O O Hf O O Hf O O Hf O O Hf O O Hf O O Hf O O Hf O O O O O Bi In In Bi O O O O O O Bi In In Bi O O O O O O Bi In In Bi O O O O O O Bi In In Bi O O O O O O Bi In In Bi O O O O O O Bi In In Bi O O O O O O Bi In In Bi O O O", "substrate_atoms": 99, "positions_from_the_learned_potential_A": [[0.0, 5.03, 7.06], [-1.78, 6.25, 6.81], [-5.34, 3.82, 6.81], [-1.78, 7.55, 8.46], [-3.56, 3.76, 8.63], [-3.56, 6.3, 8.63], [-3.56, 5.04, 10.49], [-1.78, 6.3, 10.41], [-5.34, 3.78, 10.41], [-1.78, 7.56, 12.2], [-3.56, 8.82, 12.2], [-0.0, 6.3, 12.2], [-3.56, 5.04, 13.98], [-1.78, 6.3, 13.98], [-1.78, 8.82, 13.98], [-1.78, 7.56, 15.76], [-3.56, 8.82, 15.76], [-3.56, 6.3, 15.76], [-3.56, 5.04, 17.54], [-1.78, 6.3, 17.54], [-1.78, 8.82, 17.54], [-1.78, 7.56, 19.32], [-3.56, 8.82, 19.32], [-3.56, 6.3, 19.32], [-3.56, 5.05, 21.11], [-1.84, 6.45, 21.25], [-5.3, 3.91, 21.17], [-1.54, 7.59, 22.98], [-3.44, 8.49, 23.0], [-4.12, 5.96, 23.04], [-3.55, 4.98, 24.71], [-1.84, 6.07, 24.29], [-1.54, 8.59, 24.89], [-3.56, 5.03, 7.06], [-5.34, 6.25, 6.81], [1.78, 3.82, 6.81], [-5.34, 7.55, 8.46], [-3.56, 8.8, 8.63], [0.0, 1.26, 8.63], [3.56, 5.04, 10.49], [-5.34, 6.3, 10.41], [1.78, 3.78, 10.41], [1.78, 2.52, 12.2], [0.0, 3.78, 12.2], [-3.56, 6.3, 12.2], [-0.0, 0.0, 13.98], [-5.34, 6.3, 13.98], [1.78, 3.78, 13.98], [1.78, 2.52, 15.76], [-0.0, 3.78, 15.76], [-0.0, 1.26, 15.76], [0.0, 0.0, 17.54], [-5.34, 6.3, 17.54], [1.78, 3.78, 17.54], [1.78, 2.52, 19.32], [0.0, 3.78, 19.32], [-0.0, 1.26, 19.32], [0.02, 0.07, 21.07], [-5.4, 6.44, 21.01], [1.79, 3.92, 21.23], [1.72, 2.51, 22.84], [-0.22, 3.62, 22.79], [0.14, 1.03, 22.99], [-3.57, 9.7, 24.66], [-5.64, 5.94, 25.37], [1.6, 3.63, 24.5], [-3.56, 10.07, 7.06], [1.78, 6.25, 6.81], [-1.78, 3.82, 6.81], [-1.78, 2.52, 8.46], [0.0, 3.76, 8.63], [0.0, 6.3, 8.63], [-0.0, 5.04, 10.49], [-1.78, 1.26, 10.41], [-1.78, 3.78, 10.41], [-1.78, 2.52, 12.2], [-3.56, 3.78, 12.2], [-0.0, 1.26, 12.2], [0.0, 5.04, 13.98], [-1.78, 1.26, 13.98], [-1.78, 3.78, 13.98], [-1.78, 2.52, 15.76], [-3.56, 3.78, 15.76], [0.0, 6.3, 15.76], [-0.0, 5.04, 17.54], [-1.78, 1.26, 17.54], [-1.78, 3.78, 17.54], [-1.78, 2.52, 19.32], [-3.56, 3.78, 19.32], [0.0, 6.3, 19.32], [-0.08, 5.02, 21.07], [-1.65, 1.47, 21.17], [-1.82, 4.04, 20.87], [-1.69, 2.26, 23.21], [-3.32, 3.62, 22.97], [0.16, 6.13, 22.89], [-0.03, 4.9, 24.54], [1.93, 6.05, 24.81], [-1.73, 3.67, 25.1], [-5.46, 5.13, 44.39], [-2.62, 3.04, 44.38], [0.19, 2.8, 43.7], [-1.49, 1.41, 43.7], [-5.07, 6.84, 43.36], [-1.53, 4.42, 43.29], [-1.78, 8.24, 43.71], [-3.05, 5.8, 42.75], [-3.85, 8.52, 42.84], [0.06, 5.54, 42.6], [-1.69, 2.64, 41.83], [-5.69, 5.99, 41.5], [-1.24, 8.31, 41.58], [-3.76, 5.3, 40.75], [0.16, 6.75, 40.87], [-3.33, 9.28, 40.87], [0.34, 3.41, 40.79], [1.92, 5.1, 40.21], [-0.95, 5.02, 39.97], [-3.82, 7.39, 39.78], [-5.64, 4.8, 39.16], [-2.74, 2.5, 39.0], [0.12, 2.62, 38.71], [2.01, 5.96, 38.13], [-5.14, 6.69, 38.14], [-1.58, 4.2, 38.09], [-2.03, 7.78, 38.11], [-3.1, 5.62, 37.52], [-3.94, 8.36, 37.23], [0.04, 5.3, 37.07], [-1.74, 2.78, 36.44], [-5.72, 5.84, 36.27], [-1.32, 8.14, 35.98], [-3.82, 5.26, 35.41], [0.2, 6.71, 35.42], [-3.36, 9.21, 35.37], [0.23, 3.44, 35.38], [1.91, 5.14, 34.8], [-0.96, 5.02, 34.5], [-3.85, 7.32, 34.34], [-5.64, 4.8, 33.72], [-2.74, 2.5, 33.56], [0.12, 2.62, 33.26], [2.01, 5.96, 32.68], [-5.14, 6.69, 32.7], [-1.58, 4.2, 32.64], [-2.03, 7.78, 32.66], [-3.1, 5.62, 32.08], [-3.94, 8.36, 31.78], [0.04, 5.3, 31.62], [-1.75, 2.76, 31.01], [-5.72, 5.86, 30.81], [-1.32, 8.16, 30.54], [-3.83, 5.27, 29.91], [0.18, 6.73, 30.0], [-3.34, 9.21, 29.91], [0.24, 3.44, 29.98], [1.89, 5.12, 29.41], [-0.99, 5.04, 29.17], [-3.8, 7.34, 28.83], [-5.62, 4.78, 28.27], [-2.75, 2.58, 28.11], [0.11, 2.66, 27.85], [1.96, 5.94, 27.33], [-5.15, 6.79, 27.18], [-1.58, 4.2, 27.29], [-2.02, 7.83, 27.12], [-3.19, 5.54, 26.7], [-3.85, 8.52, 26.38], [-0.01, 5.36, 26.51]], "relaxed_positions_A": [[0.0, 5.03, 7.06], [-1.78, 6.25, 6.81], [-5.34, 3.82, 6.81], [-1.78, 7.55, 8.46], [-3.56, 3.76, 8.63], [-3.56, 6.3, 8.63], [-3.56, 5.04, 10.49], [-1.78, 6.3, 10.41], [-5.34, 3.78, 10.41], [-1.78, 7.56, 12.2], [-3.56, 8.82, 12.2], [0.0, 6.3, 12.2], [-3.56, 5.04, 13.98], [-1.78, 6.3, 13.98], [-1.78, 8.82, 13.98], [-1.78, 7.56, 15.76], [-3.56, 8.82, 15.76], [-3.56, 6.3, 15.76], [-3.56, 5.04, 17.54], [-1.78, 6.3, 17.54], [-1.78, 8.82, 17.54], [-1.78, 7.56, 19.32], [-3.56, 8.82, 19.32], [-3.56, 6.3, 19.32], [-3.56, 5.05, 21.12], [-1.83, 6.45, 21.25], [-5.3, 3.91, 21.16], [-1.54, 7.59, 22.97], [-3.44, 8.48, 23.0], [-4.13, 5.96, 23.04], [-3.55, 4.98, 24.71], [-1.84, 6.06, 24.27], [-1.55, 8.59, 24.87], [-3.56, 5.03, 7.06], [-5.34, 6.25, 6.81], [1.78, 3.82, 6.81], [-5.34, 7.55, 8.46], [-3.56, 8.8, 8.63], [0.0, 1.26, 8.63], [3.56, 5.04, 10.49], [-5.34, 6.3, 10.41], [1.78, 3.78, 10.41], [1.78, 2.52, 12.2], [0.0, 3.78, 12.2], [-3.56, 6.3, 12.2], [0.0, 0.0, 13.98], [-5.34, 6.3, 13.98], [1.78, 3.78, 13.98], [1.78, 2.52, 15.76], [0.0, 3.78, 15.76], [0.0, 1.26, 15.76], [0.0, 0.0, 17.54], [-5.34, 6.3, 17.54], [1.78, 3.78, 17.54], [1.78, 2.52, 19.32], [0.0, 3.78, 19.32], [0.0, 1.26, 19.32], [0.02, 0.08, 21.07], [-5.39, 6.44, 21.01], [1.79, 3.93, 21.22], [1.72, 2.51, 22.84], [-0.23, 3.62, 22.78], [0.13, 1.02, 22.99], [-3.57, 9.69, 24.65], [-5.64, 5.93, 25.38], [1.6, 3.62, 24.51], [-3.56, 10.07, 7.06], [1.78, 6.25, 6.81], [-1.78, 3.82, 6.81], [-1.78, 2.52, 8.46], [0.0, 3.76, 8.63], [0.0, 6.3, 8.63], [-0.0, 5.04, 10.49], [-1.78, 1.26, 10.41], [-1.78, 3.78, 10.41], [-1.78, 2.52, 12.2], [-3.56, 3.78, 12.2], [0.0, 1.26, 12.2], [0.0, 5.04, 13.98], [-1.78, 1.26, 13.98], [-1.78, 3.78, 13.98], [-1.78, 2.52, 15.76], [-3.56, 3.78, 15.76], [0.0, 6.3, 15.76], [0.0, 5.04, 17.54], [-1.78, 1.26, 17.54], [-1.78, 3.78, 17.54], [-1.78, 2.52, 19.32], [-3.56, 3.78, 19.32], [0.0, 6.3, 19.32], [-0.08, 5.02, 21.08], [-1.64, 1.47, 21.17], [-1.81, 4.04, 20.87], [-1.68, 2.26, 23.22], [-3.31, 3.62, 22.95], [0.17, 6.14, 22.89], [-0.04, 4.89, 24.53], [1.93, 6.04, 24.82], [-1.73, 3.65, 25.1], [-5.47, 5.13, 44.39], [-2.63, 3.05, 44.38], [0.19, 2.8, 43.69], [-1.49, 1.41, 43.69], [-5.08, 6.85, 43.35], [-1.53, 4.42, 43.29], [-1.79, 8.25, 43.71], [-3.05, 5.8, 42.75], [-3.86, 8.53, 42.83], [0.06, 5.55, 42.59], [-1.7, 2.65, 41.83], [-5.7, 6.0, 41.5], [-1.25, 8.32, 41.57], [-3.76, 5.31, 40.75], [0.15, 6.75, 40.87], [-3.34, 9.28, 40.87], [0.33, 3.42, 40.79], [1.92, 5.11, 40.21], [-0.96, 5.03, 39.96], [-3.82, 7.4, 39.78], [-5.64, 4.81, 39.16], [-2.75, 2.51, 39.0], [0.12, 2.62, 38.71], [2.01, 5.96, 38.12], [-5.15, 6.7, 38.14], [-1.58, 4.2, 38.08], [-2.04, 7.78, 38.1], [-3.11, 5.62, 37.52], [-3.95, 8.36, 37.23], [0.04, 5.31, 37.06], [-1.74, 2.79, 36.44], [-5.73, 5.85, 36.27], [-1.32, 8.15, 35.98], [-3.82, 5.26, 35.4], [0.2, 6.72, 35.42], [-3.37, 9.22, 35.36], [0.23, 3.44, 35.38], [1.9, 5.14, 34.79], [-0.97, 5.03, 34.5], [-3.86, 7.33, 34.34], [-5.64, 4.81, 33.72], [-2.75, 2.51, 33.56], [0.12, 2.62, 33.26], [2.01, 5.96, 32.68], [-5.15, 6.7, 32.69], [-1.58, 4.2, 32.64], [-2.04, 7.78, 32.66], [-3.11, 5.62, 32.07], [-3.95, 8.36, 31.78], [0.04, 5.31, 31.62], [-1.75, 2.77, 31.0], [-5.72, 5.86, 30.82], [-1.32, 8.18, 30.55], [-3.83, 5.28, 29.93], [0.17, 6.75, 30.01], [-3.35, 9.22, 29.91], [0.23, 3.45, 29.98], [1.88, 5.14, 29.42], [-0.99, 5.05, 29.18], [-3.78, 7.35, 28.82], [-5.62, 4.79, 28.27], [-2.74, 2.57, 28.12], [0.1, 2.66, 27.87], [1.95, 5.94, 27.34], [-5.16, 6.8, 27.18], [-1.58, 4.21, 27.3], [-2.03, 7.85, 27.15], [-3.2, 5.53, 26.69], [-3.86, 8.51, 26.38], [-0.01, 5.36, 26.51]], "largest_force_eV_per_A": 0.069}, "notes_on_the_results": {"warnings": ["The comparison with measurements had no search of the whole zone, and took every spin–orbit shift from r²SCAN, so it doesn't test how the edges of BiInO₃ are found here."]}, "run_times": ["structure search with the learned potential PET-MAD and D3 (169 atoms): 747 s on 16 vCPUs (AMD EPYC).", "r²SCAN+rVV10 potentials and edges of a bulk crystal in our DFT code, 2 runs (3 to 20 atoms): 7 to 10 s each on 16 vCPUs (AMD EPYC, Intel Xeon).", "HSE06 band edges of a bulk crystal in our DFT code (3 atoms): 8 s on 16 vCPUs (Intel Xeon).", "HSE06 band edges of a bulk crystal in our DFT code (20 atoms): 13 s on 60 vCPUs (AMD EPYC).", "r²SCAN+rVV10 relaxation of a slab in our DFT code, 3 runs (70 to 169 atoms): 62 to 588 s each on 16 vCPUs (Intel Xeon).", "r²SCAN+rVV10 single point of a slab in our DFT code, 3 runs (70 to 169 atoms): 57 to 371 s each on 16 vCPUs (Intel Xeon).", "HSE06 band edges of HfO₂, at listed points and over the zone, in our DFT code (3 atoms): 7 s on 16 vCPUs (Intel Xeon).", "HSE06 band edges of BiInO₃, at listed points and over the zone, in our DFT code (20 atoms): 39 s on 16 vCPUs (Intel Xeon).", "HSE06 band edges of BiInO₃ over the zone, without and with spin–orbit coupling, each started from r²SCAN, in our DFT code (20 atoms): 426 s on 16 vCPUs (Intel Xeon)."]}